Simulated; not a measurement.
{"formula": "Hf4Ag3Au", "space_group": "P4mm", "property": "plasma frequency and Fermi velocity", "method": {"name": "r²SCAN", "program": "The DFT code and BoltzTraP2 26.3.1", "known_error": "In our tests on 28 metals, its plasma frequencies missed the measured ones by 13% in the median and were mostly too high, most of all in the magnets Fe and FeSn, at 1.7 and 2.6 times the measured."}, "notes": ["BoltzTraP2 interpolated the bands from 144 irreducible k-points. The sums over the Fermi surface are at 300 K, without spin–orbit coupling. The plasma frequency is Drude's, unscreened. All electrons are taken to have one mean free path λ, which isn't calculated. Correlations that make electrons heavier are left out."], "values": {"plasma_frequency_eV": 3.72, "rms_fermi_velocity_1e5_m_per_s": 4.58, "resistivity_times_mean_free_path_1e-16_ohm_m2": 17.9, "lowest_plasma_frequency_eV": 3.09, "highest_plasma_frequency_eV": 4.0, "resistivity_times_mean_free_path_along_best_axis_1e-16_ohm_m2": 16.1, "resistivity_times_mean_free_path_along_worst_axis_1e-16_ohm_m2": 22.8}, "structure": {"cell": {"a": 4.868, "c": 6.51}, "sites": [["Hf", "1a", 0, 0, 0], ["Hf", "1b", 0.5, 0.5, 0.007], ["Hf", "2c", 0.5, 0, 0.7166], ["Ag", "1a", 0, 0, 0.474], ["Ag", "2c", 0.5, 0, 0.245], ["Au", "1b", 0.5, 0.5, 0.4857]], "relaxed_in": "r²SCAN", "starting_structure": "a guess, made by putting other elements into another crystal's structure, and relaxing or resizing it with learned potentials"}, "ground_state": {"method": "r²SCAN", "program": "dft", "energy_above_hull_meV_per_atom": 0, "magnetic_order": "none"}, "notes_on_the_results": {"notes": ["The plasma frequency is 4.00 eV in the ab plane and 3.09 along c, with a root mean square of 3.72. On their own k-mesh, these sums have 0.49 states per eV and atom at the Fermi level.", "The resistivity times λ is 16.1 × 10⁻¹⁶ Ω m² in the ab plane and 22.8 along c, with a harmonic mean of 17.9."]}, "run_times": {"this_property": ["r²SCAN single point with band energies, 2 runs (8 atoms, 294 k-points): 34 s (bands at 60 k-points) and 46 s (bands at 144 k-points) on 4 vCPUs (AMD EPYC).", "r²SCAN single point with band energies (8 atoms, 294 k-points, bands at 320 k-points): 32 s on 16 vCPUs (AMD EPYC).", "BoltzTraP2, band interpolation and Boltzmann transport, 2 runs (8 atoms, 4 bands): 4 s (60 irreducible k-points) and 6 s (144 irreducible k-points) on 4 vCPUs (AMD EPYC).", "Together these used 15 vCPU-minutes."]}}